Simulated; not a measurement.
{"series": "Covers on the 1.30 nm (110) film of Al3Sc (L12) with both faces ending in Al", "what_changes": "the element on its upper face, at 4.2 atoms per nm²", "about": "These values are gathered from the members' own records, and the series may have further members that aren't given here. A pair of members is compared in the methods that have both. The methods disagree on it if two put it in opposite orders, each by more than any stated margin, and it's otherwise too close to tell if one is within that margin. Signs are counted likewise. A percentage is null where the mean size is within the margin. Agreement between methods doesn't show that they're right.", "quantities": [{"quantity": "the change in the ballistic conductance along [001], in % of the bare film's", "methods_and_checks": ["Plane-wave DFT in VASP, for perfect, free-standing cuts through the crystal, relaxed in r²SCAN, and scaled to each other method's lattice. The cover has one atom in each repeat of the bare film, or 4.2 per nm². It's perfectly ordered, so it changes the bands but scatters nothing. Its atoms lie 4.1 Å apart, in rows that are 5.8 Å apart and run at 0° to [001] and 90° to [1-10]. Sizes are nominal. The ballistic conductance counts the open channels at 300 K, and isn't a resistivity. It hasn't been checked against measurements."], "members": [{"member": "Cl", "r²SCAN": -13.0, "PBEsol": -9.0, "RPBE": -14.0}, {"member": "F", "r²SCAN": -9.0, "PBEsol": -8.0, "RPBE": -9.0}, {"member": "H", "r²SCAN": -10.0, "PBEsol": -7.0, "RPBE": -8.0}, {"member": "N", "r²SCAN": -24.0, "PBEsol": -24.0, "RPBE": -24.0}, {"member": "O", "r²SCAN": -26.0, "PBEsol": -25.0, "RPBE": -25.0}], "agreement": {"margin": 3.0, "all methods": {"on_each_member's_sign": {"agree": 5, "disagree": 0}, "on_each_pair's_order": {"agree": 6, "disagree": 0, "too_close_to_tell": 4}}, "PBEsol against r²SCAN": {"on_each_member's_sign": {"agree": 5, "disagree": 0}, "on_each_pair's_order": {"agree": 6, "disagree": 0, "too_close_to_tell": 4}, "mean_difference": 1.8, "mean_absolute_difference_as_percent_of_the_mean_size": 11.0, "mean_absolute_difference_in_changes_between_members_as_percent_of_their_mean_size": 20.8}, "RPBE against r²SCAN": {"on_each_member's_sign": {"agree": 5, "disagree": 0}, "on_each_pair's_order": {"agree": 7, "disagree": 0, "too_close_to_tell": 3}, "mean_difference": 0.4, "mean_absolute_difference_as_percent_of_the_mean_size": 4.9, "mean_absolute_difference_in_changes_between_members_as_percent_of_their_mean_size": 14.6}}}, {"quantity": "the change in the ballistic conductance along [1-10], in % of the bare film's", "methods_and_checks": ["Plane-wave DFT in VASP, for perfect, free-standing cuts through the crystal, relaxed in r²SCAN, and scaled to each other method's lattice. The cover has one atom in each repeat of the bare film, or 4.2 per nm². It's perfectly ordered, so it changes the bands but scatters nothing. Its atoms lie 4.1 Å apart, in rows that are 5.8 Å apart and run at 0° to [001] and 90° to [1-10]. Sizes are nominal. The ballistic conductance counts the open channels at 300 K, and isn't a resistivity. It hasn't been checked against measurements."], "members": [{"member": "Cl", "r²SCAN": 12.0, "PBEsol": 12.0, "RPBE": 10.0}, {"member": "F", "r²SCAN": 6.0, "PBEsol": 5.0, "RPBE": 5.0}, {"member": "H", "r²SCAN": 10.0, "PBEsol": 8.0, "RPBE": 6.0}, {"member": "N", "r²SCAN": -28.0, "PBEsol": -28.0, "RPBE": -29.0}, {"member": "O", "r²SCAN": -18.0, "PBEsol": -16.0, "RPBE": -18.0}], "agreement": {"margin": 3.0, "all methods": {"on_each_member's_sign": {"agree": 5, "disagree": 0}, "on_each_pair's_order": {"agree": 8, "disagree": 0, "too_close_to_tell": 2}}, "PBEsol against r²SCAN": {"on_each_member's_sign": {"agree": 5, "disagree": 0}, "on_each_pair's_order": {"agree": 8, "disagree": 0, "too_close_to_tell": 2}, "mean_difference": -0.2, "mean_absolute_difference_as_percent_of_the_mean_size": 6.8, "mean_absolute_difference_in_changes_between_members_as_percent_of_their_mean_size": 8.3}, "RPBE against r²SCAN": {"on_each_member's_sign": {"agree": 5, "disagree": 0}, "on_each_pair's_order": {"agree": 8, "disagree": 0, "too_close_to_tell": 2}, "mean_difference": -1.6, "mean_absolute_difference_as_percent_of_the_mean_size": 10.8, "mean_absolute_difference_in_changes_between_members_as_percent_of_their_mean_size": 8.3}}}]}